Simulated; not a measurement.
{"title": "Ordered monolayers of R–COOH (R = butyl) on bare monoclinic HfO₂(001)", "method": "Plane-wave PAW DFT in VASP 6.6.1, at 0 K with no vibrations. rev-vdW-DF2 relaxed the structures, and r²SCAN+rVV10, optB88-vdW and BEEF-vdW are single points on those. The three vdW-DFs use VASP's recommended PAW datasets at 500 eV, and r²SCAN+rVV10 harder ones at 600 eV. The single points have real-space projectors, a dipole correction and on a metal a finer mesh of k-points than the relaxations. Smearing is Gaussian, of 0.15 eV on a metal and otherwise 0.03, and energies are extrapolated to none. At each density, rigid molecules with extended chains were packed from random starts, the learned potential PET-MAD-S with D3 relaxed and varied the best of those, and DFT relaxed the lowest few. The free molecule is the lowest of up to four conformers, with its chain extended. A second search on the potential began from the lowest arrangements of the heads and their protons that it had found with ethyl tails.", "known_errors": "This kind of calculation missed our marks against measured monolayers, each of which was compared at its measured density, or else at the one with the lowest energy per molecule. For 33 layers the change of work function was off by 0.5 to 0.6 eV (69 to 87%, by the functional), mostly too negative, which is about as poor as guessing one value. Only 8 of those were measured from a clean face, and there rev-vdW-DF2 was off by 0.4 eV (56%). The tilts of 22 were off by 23° (109%), mostly too large. The thicknesses of 13 were off by 18%, and the densities of 18 by 19%, both mostly too small. The energies are unchecked. A second, harder search of 55 random layers found a packing over 0.1 eV lower for 3 of them, by up to 0.3 eV (16%). It moved their changes of work function, which depend strongly on the packing, by about 0.14 eV (12%) on average, and by up to 1.6 eV. Finer k-points moved 16 layers' energies by at most 0.02 eV (0.3% on average). The layer is a perfect crystal with at most three molecules in its cell, on a flat face. So small a cell can space the heads unevenly, which overstates a layer's crowding. A real layer has disordered chains, domains and pinholes, and may rebuild the face, as thiolates do on Cu, Ag and Au by binding adatoms. The search started from the stated form of the head, with acidic protons free to move, so another form may be lower. No barrier to forming the layer, or to its falling apart, was calculated. The energies leave out the entropy that a gas loses on binding, and any solvent, so they don't by themselves say which density forms. ", "face": {"name": "bare monoclinic HfO₂(001)", "made": "The slab was cut from the bulk crystal, with 4 trilayers, of which the lowest is held. Its back is bare and relaxed. It keeps the lattice constants of r²SCAN+rVV10, and was relaxed again in each layer's own cell.", "reference": "In some cells the clean face takes another form, which in rev-vdW-DF2 lowers its energy by 0.26 eV per nm², and changes its work function by +0.32 eV. The energies and changes of work function all count from that form, whose gain per area and vacuum level are from runs in one such cell."}, "molecule": {"formula": "C₅H₁₀O₂", "smiles": "OC(=O)CCCC", "R": "butyl"}, "equation": "R–COOH → RCOO* + H*", "notation": "* marks what is on the face, and a negative energy is downhill from the clean face and the gas. The H* is on one of the face's anions. A tilt is from the face's normal, and the thickness runs from the clean face's highest atom to each molecule's highest, both other than H, and is averaged over the cell's molecules. The change of work function is that of the vacuum level over the face, against that under the slab. It leaves out band bending.", "layers": [{"molecules_per_nm²": 3.79, "area_per_molecule_Å²": 26.4, "molecules_in_the_cell": 1, "k_points": "3×3", "energy_of_the_equation_per_molecule_eV": {"rev-vdW-DF2": -2.55, "r²SCAN+rVV10": -2.84, "optB88-vdW": -2.81, "BEEF-vdW": -1.85}, "energy_per_area_in_rev-vdW-DF2_eV_per_nm²": -9.6, "change_of_work_function_eV": {"rev-vdW-DF2": -2.14, "r²SCAN+rVV10": -2.2, "optB88-vdW": -2.15, "BEEF-vdW": -2.11}, "tilt_of_each_tail_degrees": [56], "thickness_Å": 4.5, "gauche_bonds_within_the_cell's_tails": 0, "each_molecule's_bonds_to_the_face_Å": ["O–Hf 2.25, O–Hf 2.30, O–Hf 2.46"], "packings_relaxed_with_the_potential": 223, "DFT's_other_packings_above_it_eV_per_molecule": [0.03, 0.05], "notes_on_the_results": {"doubts": ["One of the face's O has moved by 0.8 Å under the layer, and the values include that change of the face."]}}, {"molecules_per_nm²": 2.53, "area_per_molecule_Å²": 39.6, "molecules_in_the_cell": 2, "k_points": "2×3", "energy_of_the_equation_per_molecule_eV": {"rev-vdW-DF2": -2.79, "r²SCAN+rVV10": -3.1, "optB88-vdW": -3.04, "BEEF-vdW": -2.26}, "energy_per_area_in_rev-vdW-DF2_eV_per_nm²": -7.0, "change_of_work_function_eV": {"rev-vdW-DF2": -2.03, "r²SCAN+rVV10": -2.06, "optB88-vdW": -2.03, "BEEF-vdW": -1.98}, "tilt_of_each_tail_degrees": [60, 67], "thickness_Å": 4.2, "gauche_bonds_within_the_cell's_tails": 0, "each_molecule's_bonds_to_the_face_Å": ["O–Hf 2.10, O–Hf 2.27", "O–Hf 2.08, O–Hf 2.23"], "packings_relaxed_with_the_potential": 403, "DFT's_other_packings_above_it_eV_per_molecule": [0.03, 0.14, 0.28], "notes_on_the_results": {"doubts": ["One of the face's O has moved by 2.1 Å under the layer, and the values include that change of the face."]}}], "between_the_densities": {"molecules_per_nm²_with_the_lowest_energy_per_molecule": {"rev-vdW-DF2": 2.53, "r²SCAN+rVV10": 2.53, "optB88-vdW": 2.53, "BEEF-vdW": 2.53}, "one_density_is_within_0.05_eV_of_the_lowest_in_every_method": true, "energy_of_each_added_molecule_eV": {"from 2.53 to 3.79 per nm²": {"rev-vdW-DF2": -2.1, "r²SCAN+rVV10": -2.3, "optB88-vdW": -2.4, "BEEF-vdW": -1.0}}, "note": "An added molecule's energy is a small difference between two layers, which magnifies their errors several times."}, "structure_of_one_layer": {"molecules_per_nm²": 3.79, "cell_Å": [[5.089, 0.0, 0.0], [0.0, 5.184, 0.0], [0.0, 0.0, 36.0]], "atoms_Å": ["O 4.04 3.69 1.00 held", "O 1.29 1.03 1.26 held", "Hf 2.81 4.95 1.89 held", "Hf 0.11 2.40 2.10 held", "O 1.55 3.67 2.67 held", "O 3.63 1.30 3.00 held", "O 3.94 3.97 3.57", "O 0.87 1.61 4.00", "Hf 2.47 2.81 4.47", "Hf 4.75 0.22 4.83", "O 1.25 4.19 5.28", "O 3.18 1.31 5.75", "O 3.61 3.85 6.16", "O 0.43 0.96 6.69", "Hf 2.07 4.96 7.11", "Hf 4.31 2.38 7.47", "O 0.87 3.54 7.91", "O 2.77 1.31 8.39", "O 3.19 3.96 8.79", "O 0.01 1.59 9.32", "Hf 1.64 2.75 9.75", "Hf 3.95 0.18 10.13", "O 0.49 4.20 10.56", "O 2.15 0.97 10.89", "O 3.12 3.38 11.33", "C 3.96 2.75 12.11", "O 4.39 1.58 11.89", "C 4.40 3.49 13.35", "C 5.71 2.98 13.97", "C 5.53 1.80 14.92", "C 6.87 1.26 15.42", "H 3.57 3.43 14.07", "H 4.48 4.56 13.08", "H 6.39 2.69 13.15", "H 6.19 3.81 14.51", "H 4.91 2.11 15.79", "H 4.97 1.00 14.41", "H 6.74 0.42 16.12", "H 7.48 0.89 14.57", "H 7.45 2.04 15.93", "H 1.45 0.23 10.89"]}, "run_times": ["rev-vdW-DF2 relaxation of a molecule in VASP, with the learned potential PET-MAD-S choosing the steps, 2 runs (17 atoms): 191 to 204 s each on 32 vCPUs (AMD EPYC).", "single points of a molecule in VASP, in rev-vdW-DF2, optB88-vdW, BEEF-vdW (17 atoms): 233 s on 32 vCPUs (AMD EPYC).", "single points of a molecule in VASP, in r²SCAN+rVV10 (17 atoms): 247 s on 32 vCPUs (Intel Xeon).", "search over packings with the learned potential PET-MAD-S and D3, 6 runs (35 to 41 atoms): 136 to 309 s each on 16 vCPUs (AMD EPYC, Intel Xeon).", "rev-vdW-DF2 relaxation in VASP, with the learned potential PET-MAD-S choosing the steps, 5 runs (24 to 41 atoms): 193 to 423 s each on 16 vCPUs (AMD EPYC, Intel Xeon).", "single points in VASP, in rev-vdW-DF2, optB88-vdW, BEEF-vdW, 2 runs (24 to 41 atoms): 245 to 326 s each on 16 vCPUs (AMD EPYC).", "single points in VASP, in r²SCAN+rVV10, 4 runs (24 to 106 atoms): 294 to 2,086 s each on 32 vCPUs (AMD EPYC).", "single points in VASP, in rev-vdW-DF2, with spin (41 atoms): 288 s on 16 vCPUs (AMD EPYC).", "search over packings with the learned potential PET-MAD-S and D3, 7 runs (94 to 106 atoms): 722 to 1,323 s each on 32 vCPUs (AMD EPYC, Intel Xeon).", "rev-vdW-DF2 relaxation in VASP, with the learned potential PET-MAD-S choosing the steps, 6 runs (72 to 106 atoms): 605 to 2,595 s each on 32 vCPUs (AMD EPYC).", "single points in VASP, in rev-vdW-DF2, optB88-vdW, BEEF-vdW, 2 runs (72 to 106 atoms): 678 to 808 s each on 32 vCPUs (AMD EPYC).", "single points in VASP, in rev-vdW-DF2, with spin (106 atoms): 1,250 s on 32 vCPUs (AMD EPYC)."]}